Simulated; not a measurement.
{"material": "amorphous As₂₁Sb₁₃Ge₆S₆₀", "family": "chalcogenide glasses", "design": {"Ge": 6, "As": 21, "Sb": 13, "Si": 0, "Ga": 0, "chalcogens": {"S": 100}}, "nominal_atomic_percent": {"As": 21, "Sb": 13, "Ge": 6, "S": 60.0}, "method": "One small cell of this glass, which a learned potential quenched from the melt. r²SCAN-D3 in the DFT code relaxed the atoms without spin, in a cell whose volume the potential had set, and HSE06 was run on the result. A gap lies between a cell's highest filled and lowest empty levels at Γ. The gap without tail states leaves about four orbitals per hundred atoms out of each band. The formation energy is from the elements' crystals, with no correction. The quench is many orders of magnitude faster than any real melt's, and the glass has no hydrogen or pores, so a deposited film may be denser or lighter. This composition may crystallise or unmix when it is really melted. In tests r²SCAN-D3 lowered the potential's resting cells by 20 to 75 meV/atom, so the potential's structures are approximate.", "check_against_measurements": "None of these values has been checked against measurements.", "atoms_in_the_cell": {"As": 18, "Ge": 5, "S": 49, "Sb": 10}, "shows_crystalline_order": false, "formation_energy_ev_per_atom": -0.162, "r2scan_gap_ev": 0.729, "r2scan_gap_without_tail_states_ev": 2.264, "hse06_gap_ev": 1.124, "hse06_gap_without_tail_states_ev": 2.814, "relaxation": {"converged": true, "steps": 21, "energy_change_ev": -1.767, "largest_force_left_ev_per_angstrom": 0.035}, "structure_from_the_learned_potential": {"cubic_cell_side_angstrom": 13.193, "positions_angstrom": {"As": [[12.548, 3.135, 8.858], [12.351, 1.521, 10.864], [1.949, 5.497, 4.812], [7.033, 7.197, 8.636], [6.443, 1.373, 12.202], [3.879, 1.434, 1.42], [12.177, 8.766, 6.412], [3.956, 5.351, 12.615], [6.404, 3.749, 1.443], [10.499, 6.013, 12.702], [0.779, 0.207, 2.445], [6.011, 4.038, 9.908], [10.525, 3.469, 13.0], [13.082, 9.452, 8.74], [7.169, 11.016, 12.368], [6.308, 8.697, 11.665], [3.218, 8.222, 0.653], [9.458, 10.513, 3.296]], "Ge": [[9.527, 1.185, 7.559], [9.336, 5.05, 2.568], [2.53, 2.987, 7.556], [0.944, 12.09, 12.321], [7.638, 12.898, 4.911]], "S": [[7.099, 8.379, 3.715], [2.373, 6.938, 12.151], [7.686, 5.019, 8.714], [4.409, 10.836, 3.932], [11.387, 11.755, 3.1], [10.842, 12.927, 8.636], [9.7, 9.637, 1.238], [11.935, 6.81, 1.058], [10.832, 3.456, 2.041], [2.278, 11.575, 7.567], [7.531, 3.993, 3.41], [7.419, 1.091, 8.284], [1.914, 10.396, 11.249], [4.663, 8.776, 6.631], [9.486, 0.937, 5.323], [8.611, 6.143, 0.732], [1.71, 2.02, 1.442], [0.53, 1.895, 7.383], [4.151, 1.538, 8.052], [5.356, 5.954, 10.931], [7.958, 12.148, 2.819], [11.141, 9.431, 9.84], [8.123, 8.094, 10.438], [1.713, 7.713, 2.254], [10.786, 10.507, 6.26], [7.346, 11.146, 6.214], [10.434, 3.196, 8.026], [4.432, 3.378, 2.455], [0.317, 4.612, 3.581], [4.829, 6.665, 1.066], [4.929, 9.248, 9.974], [2.092, 0.027, 4.278], [5.01, 11.47, 12.953], [9.971, 6.43, 4.189], [1.882, 11.822, 1.191], [11.952, 11.858, 12.637], [1.274, 0.733, 11.045], [4.275, 2.038, 12.429], [0.373, 7.428, 9.561], [3.129, 3.631, 5.493], [7.296, 12.023, 10.461], [7.451, 3.268, 11.467], [5.69, 0.816, 4.863], [0.649, 9.567, 5.09], [2.413, 4.46, 9.253], [12.657, 3.242, 12.354], [7.151, 1.618, 1.165], [0.558, 5.832, 6.538], [8.623, 7.861, 7.15]], "Sb": [[2.23, 6.66, 8.147], [9.587, 10.778, 8.456], [4.086, 11.484, 10.649], [12.114, 10.241, 1.299], [0.61, 11.948, 5.876], [4.702, 11.243, 6.339], [7.742, 6.579, 5.223], [6.041, 2.429, 6.702], [4.67, 8.424, 4.2], [0.859, 5.524, 1.324]]}}, "structure_relaxed_by_dft": {"cubic_cell_side_angstrom": 13.193, "positions_angstrom": {"As": [[12.637, 3.395, 8.587], [12.378, 1.958, 10.684], [1.895, 6.079, 4.988], [6.908, 7.157, 8.669], [6.403, 1.411, 12.167], [3.907, 1.4, 1.541], [12.19, 8.86, 6.713], [3.366, 5.329, 12.293], [6.615, 3.399, 1.629], [10.41, 6.398, 12.919], [0.678, 0.413, 2.328], [5.903, 3.906, 10.066], [10.725, 3.905, 12.892], [13.037, 9.1, 9.441], [6.963, 11.081, 11.963], [5.975, 8.821, 11.526], [3.517, 8.006, 0.945], [9.867, 10.098, 3.048]], "Ge": [[9.493, 1.312, 7.62], [9.543, 4.922, 2.704], [2.546, 3.132, 7.279], [0.706, 12.483, 12.101], [8.103, 12.594, 5.054]], "S": [[7.271, 8.22, 3.891], [2.511, 7.457, 12.169], [7.406, 4.925, 8.715], [4.339, 10.509, 3.902], [11.966, 10.987, 2.866], [10.401, 13.003, 8.95], [9.655, 9.83, 0.794], [11.754, 7.163, 1.379], [11.242, 3.673, 1.917], [2.43, 11.511, 7.257], [7.908, 3.606, 3.477], [7.331, 1.411, 8.147], [1.669, 10.643, 11.211], [4.498, 8.176, 6.428], [9.74, 0.86, 5.447], [8.605, 6.085, 1.035], [1.827, 2.266, 1.718], [0.545, 2.166, 6.993], [4.042, 1.505, 7.432], [5.16, 5.858, 10.991], [8.46, 11.895, 2.975], [11.257, 9.468, 10.488], [7.869, 8.08, 10.506], [1.656, 8.077, 2.226], [11.013, 10.627, 6.591], [7.847, 10.91, 6.471], [10.471, 3.307, 7.95], [4.792, 2.983, 2.907], [0.374, 4.985, 3.781], [4.112, 5.819, 1.225], [4.639, 9.315, 9.749], [2.049, 12.987, 4.031], [4.853, 11.681, 12.571], [10.099, 6.05, 4.537], [1.71, 12.141, 0.904], [11.752, 12.446, 12.533], [1.244, 1.052, 10.834], [4.328, 2.346, 12.686], [0.139, 6.933, 9.963], [3.407, 4.483, 5.732], [6.981, 11.968, 9.92], [7.472, 3.326, 11.587], [6.071, 0.297, 4.799], [0.651, 9.276, 5.349], [2.392, 4.147, 9.288], [12.761, 3.838, 11.937], [7.264, 1.277, 1.044], [0.531, 6.006, 6.774], [8.725, 7.548, 7.365]], "Sb": [[2.142, 6.504, 8.558], [9.089, 10.891, 8.662], [3.869, 11.593, 10.308], [12.077, 10.217, 0.52], [0.606, 11.831, 5.691], [4.654, 10.694, 6.343], [7.8, 6.357, 5.386], [6.052, 2.309, 6.229], [4.806, 8.12, 4.001], [0.689, 5.914, 1.502]]}}, "run_times": ["a learned potential's quench at 0.5 K/ps in LAMMPS, 4 melts to a run, 4 runs (400 atoms): 5,357 to 7,165 s each on 4 vCPUs (AMD EPYC, Intel Xeon).", "a learned potential's quench of 6 small cells in LAMMPS (82 atoms): 344 s on 4 vCPUs (AMD EPYC).", "r²SCAN-D3 relaxation, 6 runs (78 to 82 atoms): 92 to 172 s each on 16 vCPUs (AMD EPYC, Intel Xeon).", "r²SCAN-D3 single point, 6 runs (78 to 82 atoms): 6 to 16 s each on 16 vCPUs (AMD EPYC, Intel Xeon).", "HSE06 single point, 6 runs (78 to 82 atoms): 20 to 28 s each on 16 vCPUs (AMD EPYC)."]}